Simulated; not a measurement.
{"property": "nucleation of a metal on a surface: a small cluster, flat against heaped", "metal": "Pd", "atoms": 2, "substrate": "Cu(100)", "series": ["Pd clusters on Cu(100), by the number of atoms", "Clusters of 2 atoms on Cu(100), by the metal", "Clusters of 2 Pd atoms, by the substrate"], "slab": "The slab was cut from the bulk crystal, and its lowest 32 atoms are held. Its cell has 80 atoms.", "method": "Plane-wave PAW DFT, with a dipole correction, a 3×3 k-mesh and 0.15 eV of Gaussian smearing, from which the energies are extrapolated to none. r²SCAN+rVV10 (cutoff 450 eV) chose the structures. RPBE (420 eV) and PBEsol (420 eV) relaxed those again wherever they give a value, with no wider search. Each of these has its own lattice constant. In the DFT code each final energy had a search for lower electronic states with collinear spins, which doesn't try every magnetic order. There is no spin–orbit, zero-point or thermal term, and no vibrations were calculated. The free atom is in each method's lowest state, which needn't be the real atom's.", "search": "The learned potentials PET-MAD-S v1.6.0 and PET-OMat-S v1.0.0 (with D3) relaxed 200 random, grown and altered starts, and any that split or came within 4.3 Å of its periodic image was dropped. r²SCAN+rVV10 at 450 eV on a 2×2 k-mesh shifted off Γ began to relax 4 of their low structures, and went on with 3, of which 1 had the full settings. A potential also chose some of the relaxations' steps, but every structure here ends on DFT's own forces (at most 0.06 eV/Å, or 0.08 in the other relaxed methods).", "definitions": "A cluster is heaped if an atom sits on top of others, or stands over 1.2 Å above one and clearly further from the slab, so an upright one counts. Any other is called flat, and can be tilted, puckered or even three-dimensional. Either may be a saddle. One under which a bond of the slab has parted counts apart, as reacted. Reactions, alloying and defects weren't searched for. But for their difference, the energies are of the lower of flat and heaped, and a positive binding is a gain.", "known_errors": "This method missed our own marks against measurements. In r²SCAN+rVV10, dimers' binding on metals had a median error of 47% (0.09 eV; always guessing the measured median gives 34%), too strong in 6 of 14, with the right sign in 10 of 11 changes over 0.1 eV. Lone atoms' binding, nearly all on metals, had a median error of 26% (0.53 eV; always guessing the measured median gives 15%), too strong in 21 of 26, with the right sign in 48 of 62 changes over 0.1 eV. Whether the flat cluster of six is the lower gave the observed wetting in 50 of 59 pairs, and wrongly said 'wets' in 9 and 'does not wet' in 0, while guessing that metals alone are wetted gets 50. No nitride, silica or passivated face was among these. A search of twice the effort from another seed, on 25 random pairs of this sort, ended over 0.1 eV lower for 8 of 129 structures and as much higher for 1 (by at most 1.2 eV, or 11% of that one's binding against free atoms). It found 6 forms that the first hadn't, and missed 3. With a denser mesh (and a metal one layer thicker) or a wider sheet, the binding per atom of 12 clusters of four against free atoms moved by at most 0.09 eV (2%). Heaped less flat moved by at most 0.11 eV (10% of its mean size), but for one case whose new search missed the lowest heap, by 2.0 eV.", "doubts": ["Bulk Pd is magnetic in r²SCAN+rVV10 and RPBE, which the real metal isn't."], "energies_eV": {"binding per atom, against lone adatoms": {"r²SCAN+rVV10": 0.12, "RPBE": 0.08, "PBEsol": 0.14}, "binding of the last atom, against a lone adatom": {"r²SCAN+rVV10": 0.25, "RPBE": 0.16, "PBEsol": 0.28}, "energy per atom over the bulk metal": {"r²SCAN+rVV10": 0.33, "RPBE": 0.14, "PBEsol": 0.39}, "binding per atom, against free atoms": {"r²SCAN+rVV10": 4.11, "RPBE": 2.95, "PBEsol": 4.06}}, "agreement_on_the_sign": {"binding per atom, against lone adatoms": "all 3 methods agree"}, "forms_not_found": {"heaped": "The potentials' search gave no heaped structure, so DFT tried none."}, "structures_in_r²SCAN+rVV10": {"surface_cell_ang": [[10.07, 0.0], [0.0, 10.07]], "flat": {"shape": "a line", "raised_atoms": 0, "distances_between_neighbours_ang": [2.68], "each_atom's_nearest_in_the_slab_ang": ["Cu 2.46, Cu 2.47, Cu 2.52, Cu 2.52", "Cu 2.46, Cu 2.47, Cu 2.52, Cu 2.52"], "heights_over_the_clean_slab's_highest_atom_but_H_ang": [1.72, 1.72], "largest_move_of_a_slab_atom_but_H_ang": 0.09, "bader_charge_e": -0.51, "atoms'_Hirshfeld_moments_muB": [0.0, 0.0], "moment_of_the_cell_muB": 0.0, "work_function_eV": 4.49, "binding_within_the_cluster_lifted_off_and_frozen_eV": 1.38, "binding_of_that_frozen_cluster_to_the_slab_eV": 6.83, "distance_to_its_periodic_image_ang": 7.4, "atoms_from_its_middle_ang": ["Pd 0.00 1.34 0.00", "Pd 0.00 -1.34 0.00"], "nearest_slab_atoms_ang": ["Cu -1.30 2.56 -1.70", "Cu 1.30 -2.56 -1.70", "Cu -1.30 -2.56 -1.70", "Cu 1.30 2.56 -1.70", "Cu -1.33 0.00 -1.67", "Cu 1.33 0.00 -1.67"]}}, "lone_adatom": {"binding_against_the_free_atom_eV": {"r²SCAN+rVV10": 3.98, "RPBE": 2.87, "PBEsol": 3.92}, "in_r²SCAN+rVV10": {"each_atom's_nearest_in_the_slab_ang": ["Cu 2.46, Cu 2.46, Cu 2.47, Cu 2.47"], "heights_over_the_clean_slab's_highest_atom_but_H_ang": [1.68], "largest_move_of_a_slab_atom_but_H_ang": 0.06, "bader_charge_e": -0.28, "atoms'_Hirshfeld_moments_muB": [0.0], "moment_of_the_cell_muB": 0.0, "work_function_eV": 4.47}}, "free_atom's_unpaired_electrons": {"r²SCAN+rVV10": 0.0, "RPBE": 0.0, "PBEsol": 0.0}, "bulk_metal_cohesive_energy_eV": {"r²SCAN+rVV10": 4.44, "RPBE": 3.09, "PBEsol": 4.44}, "clean_slab_in_r²SCAN+rVV10": {"work_function_eV": 4.6}, "run_times": ["search for a cluster's structures on the learned potential PET-MAD-S v1.6.0, 2 runs (81 to 82 atoms): 187 to 576 s each on 8 vCPUs (AMD EPYC).", "search for a cluster's structures on the learned potential PET-OMat-S v1.0.0, 2 runs (81 to 82 atoms): 108 to 324 s each on 8 vCPUs (AMD EPYC).", "r²SCAN+rVV10 points of a first look at a cluster (first steps chosen on PET-MAD-S v1.6.0, corrected to them), in the DFT code, 3 runs (81 to 82 atoms): 194 to 228 s each on 8 vCPUs (AMD EPYC 9755, Intel Xeon).", "r²SCAN+rVV10 points of a first look at a cluster (first steps chosen on PET-OMat-S v1.0.0, corrected to them), in the DFT code, 3 runs (81 to 82 atoms): 193 to 281 s each on 8 vCPUs (AMD EPYC, AMD EPYC 9755).", "r²SCAN+rVV10 points that relax a cluster (first steps chosen on PET-OMat-S v1.0.0, corrected to them), in the DFT code (82 atoms): 296 s on 8 vCPUs (Intel Xeon).", "r²SCAN+rVV10 points that relax a cluster, with the search for lower states (first steps chosen on PET-MAD-S v1.6.0, corrected to them), in the DFT code, 2 runs (81 to 82 atoms): 796 to 1,246 s each on 16 vCPUs (AMD EPYC, Intel Xeon Platinum 8488C).", "RPBE points that relax a cluster, with the search for lower states (first steps chosen on PET-MAD-S v1.6.0, corrected to them), in the DFT code, 2 runs (81 to 82 atoms): 570 to 759 s each on 16 vCPUs (AMD EPYC, Intel Xeon Platinum 8488C).", "PBEsol points that relax a cluster, with the search for lower states (first steps chosen on PET-MAD-S v1.6.0, corrected to them), in the DFT code, 2 runs (81 to 82 atoms): 476 to 484 s each on 16 vCPUs (Intel Xeon).", "r²SCAN+rVV10 single points of a cluster lifted off its slab, with the search for lower states, in the DFT code (2 atoms): 90 s on 8 vCPUs (Intel Xeon).", "r²SCAN+rVV10 relaxation of a bulk metal in the DFT code, 2 runs (1 atoms): 8 to 9 s each on 8 vCPUs (AMD EPYC).", "r²SCAN+rVV10 relaxation of a clean slab (80 atoms): 418 s on 16 vCPUs (AMD EPYC).", "test of whether clusters break a slab's bonds, on the learned potential PET-MAD-S v1.6.0 (84 atoms): 194 s on 4 vCPUs (AMD EPYC).", "test of whether clusters break a slab's bonds, on the learned potential PET-OMat-S v1.0.0 (84 atoms): 62 s on 4 vCPUs (Intel Xeon).", "RPBE relaxation of a bulk metal in the DFT code, 2 runs (1 atoms): 6 to 12 s each on 8 vCPUs (AMD EPYC).", "RPBE relaxation of a clean slab, 2 runs (80 atoms): 22 to 231 s each on 16 vCPUs (AMD EPYC).", "PBEsol relaxation of a bulk metal in the DFT code, 2 runs (1 atoms): 7 s each on 8 vCPUs (AMD EPYC).", "PBEsol relaxation of a clean slab, 2 runs (80 atoms): 21 to 212 s each on 16 vCPUs (AMD EPYC).", "r²SCAN+rVV10 single point of a clean slab, with the search for lower states, in the DFT code (80 atoms): 384 s on 16 vCPUs (AMD EPYC).", "r²SCAN+rVV10 states of a free atom in the DFT code (1 atoms): 108 s on 8 vCPUs (AMD EPYC).", "RPBE single point of a clean slab, with the search for lower states, in the DFT code (80 atoms): 235 s on 16 vCPUs (AMD EPYC).", "RPBE states of a free atom in the DFT code (1 atoms): 18 s on 8 vCPUs (AMD EPYC).", "PBEsol single point of a clean slab, with the search for lower states, in the DFT code (80 atoms): 212 s on 16 vCPUs (AMD EPYC).", "PBEsol states of a free atom in the DFT code (1 atoms): 14 s on 8 vCPUs (AMD EPYC)."]}